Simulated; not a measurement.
{"formula": "Pd8AuSi2", "space_group": "Immm", "property": "orbital make-up of the electronic states", "method": {"name": "r²SCAN, with Löwdin's projections of the states", "program": "our DFT code", "known_error": "In our tests on 61 crystals, our DFT code and VASP agreed within 0.05 eV on a centre and 1 point on a share nine times in ten, but another choice of orbitals often changes a share by 10 to 60% of itself, and typically moves a centre by 0.1 eV, or by 0.3 for an early metal's d and 0.7 for a metal's p."}, "notes": ["Our DFT code projects the states on free atoms' orbitals, made orthogonal by Löwdin's method, and our own script averages over energy, so counts and shares are approximate.", "A shell's centre is the mean energy of the middle 80% of its filled states, over all its element's atoms, and its marks are the means around their 10% and 90% points. Its count includes its share of the bonds, so a formally empty shell has one too.", "Energies are from the Fermi level, and states are counted down to −12 eV, or −17 for Si 3p. A shell may have gaps between its marks, so its centre is a mean and needn't be a level. Weight in a distant band can pull a mark far out, and the centre too.", "Densities of states are of both spins, and are converged to about 5%, except beside narrow peaks and in dips. Those at the Fermi level are averaged over about 0.1 eV, so beside a steep edge they take in its tail.", "The rest of the states lies in shells that aren't named, such as most elements' outer s, or in no orbital, as between the atoms. Most metals' empty p shells aren't projected on, so their neighbours' counts and shares take in part of that weight.", "These states are calculated without spin–orbit coupling, which would split Au 5d."], "structure": {"cell": {"a": 3.885, "b": 6.957, "c": 12.113}, "sites": [["Pd", "4g", 0, 0.3087, 0], ["Pd", "4i", 0, 0, 0.1542], ["Pd", "8l", 0, 0.2143, 0.3368], ["Au", "2b", 0, 0.5, 0.5], ["Si", "4j", 0.5, 0, 0.3121]], "relaxed_in": "r²SCAN", "starting_structure": "a guess, made by putting other elements into a known structure and scaling its cell"}, "values": {"filled_shells": {"Pd 4d": {"electrons_per_atom": 9.3, "centre_eV": -2.91, "lower_mark_eV": -5.3, "upper_mark_eV": -0.9}, "Au 5d": {"electrons_per_atom": 9.7, "centre_eV": -4.26, "lower_mark_eV": -5.7, "upper_mark_eV": -1.4}, "Si 3p": {"electrons_per_atom": 2.6, "centre_eV": -4.5, "lower_mark_eV": -6.2, "upper_mark_eV": -1.1}}, "states_at_the_fermi_level_per_eV_per_atom": 0.37, "mean_states_per_eV_per_atom_in_ranges_from_the_fermi_level": {"−1.5 to 0 eV": 1.1, "−0.3 to 0 eV": 0.4, "0 to 0.3 eV": 0.38, "0 to 1.5 eV": 0.32}, "shares_at_the_fermi_level_percent": {"Pd 4d": 55, "Si 3p": 17, "Au 5d": 5, "the rest": 23}, "states_at_the_fermi_level_per_eV_per_atom_of_its_element": {"Pd 4d": 0.28, "Au 5d": 0.21, "Si 3p": 0.34}}, "ground_state": {"method": "r²SCAN", "program": "our DFT code", "energy_above_hull_meV_per_atom": 70, "magnetic_order": "none"}, "repeats": [{"of": "the analysis of the shells", "report": ["Our own script projected VASP's r²SCAN states of our DFT code's structure on free atoms' orbitals, made orthogonal by Löwdin's method, so counts and shares are approximate.", "Filled states per atom, of the shells that this analysis covers, with their centre, and in brackets their mean energies around the 10% and the 90% mark: Pd 4d, 9.3 electrons at −2.91 eV (−5.29 to −0.93); Au 5d, 9.7 electrons at −4.30 eV (−5.72 to −1.47); Si 3p, 2.6 electrons at −4.52 eV (−6.23 to −1.14).", "Energies are from the Fermi level, and states are counted down to −12 eV, or −17 for Si 3p. A shell may have gaps between its marks, and a little weight in a distant band can pull either one far out."]}, {"of": "the analysis of the Fermi level", "report": ["Our own script projected VASP's r²SCAN states of our DFT code's structure on free atoms' orbitals, made orthogonal by Löwdin's method, so counts and shares are approximate.", "States at the Fermi level, per eV and per atom of each element: Pd 4d 0.282, Au 5d 0.209 and Si 3p 0.338. So the states there are 56% Pd 4d, 5% Au 5d, 17% Si 3p and 23% in other orbitals.", "All the states, of both spins, per eV and atom: 0.369 at the Fermi level. Below it they average 0.396 over 0.3 eV and 1.104 over 1.5 eV, and above it 0.378 and 0.319.", "Within 1.5 eV of the Fermi level, and averaged over about 0.1 eV, that density is highest (1.76) at −1.00 eV. It is lowest (0.28) at +0.70 eV."]}], "notes_on_the_results": {"notes": ["Within 1.5 eV of the Fermi level the density of states, per eV and atom and averaged over about 0.1 eV, is highest (1.75) at −1.00 eV. Within 1.5 eV of the Fermi level it is lowest (0.28) at +0.70 eV."]}, "run_times": {"this_property": ["Our DFT code, r²SCAN single point with density of states (11 atoms, 10×10×10 k-mesh, 18×18×18 k-mesh for the density of states): 67 s on 16 vCPUs (Intel Xeon)."]}}